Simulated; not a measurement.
{"series": "Thermal ALD on IrSi(011) with Si2H6", "what_changes": "the metal's precursor", "about": "These values are gathered from the members' own records, and the series may have further members that aren't given here. A pair of members is compared in the methods that have both. The methods disagree on it if two put it in opposite orders, each by more than any stated margin, and it's otherwise too close to tell if one is within that margin. Signs are counted likewise. A percentage is null where the mean size is within the margin. Agreement between methods doesn't show that they're right.", "quantities": [{"quantity": "the lowest temperature at which the film grows, limited or not, in K", "methods_and_checks": ["Our own mean-field simulations of thermal ALD on one face of the film, every 25 °C from 50 to 650 °C, with rate constants from plane-wave DFT: rev-vdW-DF2's structures and vibrations, and each functional's single points. Doses are 10 Pa of the precursor for 2 s and 100 Pa of each co-reactant for 10 s. optB88-vdW is close kin to rev-vdW-DF2, and RPBE has no dispersion, which can give a molecule a false barrier to landing. The model has only the film's own surface and buries free carbon only where a quantity says so, so it can miss the decomposition that ends a real window. It assumes that by-products never return, so that an uphill cycle can run, that a dose of Si or B limits itself, and that just one layer of a compound film can react in a cycle, and mixes freely. It also assumes that H and a co-reactant's own species don't crowd the precursor's, though in DFT's layers they do. Many windows rest on that, so a note gives rev-vdW-DF2's value with shared crowding where it differs. Each cycle has its own list of steps, whose choice can change a carbon-bearing precursor's growth hundreds of times, and decide whether there is any. A full layer can jam, since a step's products need their whole size in it, which can give a false lack of growth. Growth can be very sensitive to those sizes: making one residue 7% smaller cut one cycle's a hundredfold, and giving fragments that differ only in H their own sizes, in place of one, moved some onsets by over 200 K, in several functionals alike. Growth counts as the film's where it's near its composition, the precursor doesn't go on depositing with its residues, and no one foreign solid stays favoured, with over one atom a nm² of its foreign elements on the face, through all the doses (in unlimited growth, the precursor's) of the last cycle, or of most of the last ones where they swing. One usually is after some dose, so a real film may be impure. Growth doesn't count as self-limited where a longer dose of the precursor, or of a co-reactant with Al or Zn, was found to raise the deposit steeply, to several layers. All four functionals put every checked deposition from a halide, a carbonyl or RuO4 too far uphill, by about half of its enthalpy's mean size, so a lack of growth, or etching, may be false even where they agree. This model missed our pass mark against published processes (70% of each outcome right, and temperatures within 50 K, better than guessing their median and 75% in order). So did an earlier version, whose cases guided its changes. It ran at its own doses, on flat faces, and is fitted to no case, but wasn't built blind to any. Growth counted, self-limited or not, at any temperature that the paper tried, unless one foreign solid stayed favoured. The figures are rev-vdW-DF2's. Its new cases are too few for a pass. Of 6 processes that grew the metal, it grew it in 3, but all of those are just old cases with one more dose. In 6 that grew an oxide or a nitride, it grew no metal, but nothing else either. For 7 precursors, its temperatures of decomposition were a mean 219 K from the published ones (42% of the absolute temperature; +162 K with its sign), or 120 K (23%; +40 K) if their carbon can become graphite, against 85 K for guessing their median. Many of the published ones are only upper bounds, and one is disputed. On the old cases, which are no test of the changes, it grew the metal in 19 of the 24 that did (RPBE in 4, and rev-vdW-DF2 in 2 if every adsorbate crowds every other), and wrongly in 3 of the 11 that didn't. It was off by 78 K (16%; +58 K) in 18 lowest reported temperatures of growth, against 47 K for guessing, and by 267 K (50%; +255 K) in 8 of decomposition, or 126 K (24%; +37 K) with graphite, against 86 K. Temperatures outside 50 to 650 °C count as those ends, and without graphite 9 of the 15 precursors didn't decompose below 650 °C. Most of the processes that grew the metal burn the ligands of Ru, Rh or Ir, and none confirms the model's growth from a chloride, or of a silicide or an aluminide. The model also missed our pass mark on published processes for Co, Cu, Ni, Pt, W and four nitrides, with no silicide or aluminide among them. They were listed beforehand, but the model was then changed after runs on closely related cycles, and a few weren't calculated. In rev-vdW-DF2 it grew the metal in 13 of 15 that did (7 if every adsorbate crowds every other, and 4 in RPBE), though two of those were only a Cu precursor's own decomposition. The count stayed at 13 until more of nitrogen's steps were added, which made it 14, but that came after these results had been seen, so the gain is no test. It grew the metal in just 2 of 12 more that had been set aside as poorer tests. It grew a conducting nitride in 2 of 10 that did, and only from 450 °C. Of 28 that gave an oxide, another nitride or nothing, it wrongly grew the conductor in 11 (4 with that crowding), and nothing in 14. With O₂ or O₃ as the only co-reactant, all 12 processes of Co, Cu, Ni and W really gave oxides, but it gave the metal in 7. It was off by a mean 122 K (23% of the absolute temperature; +89 K with its sign) in 11 lowest reported temperatures of growth, most of all on the nitrides, against 79 K for guessing their median. In 11 temperatures of decomposition, many only bounds and none on Cu or Ni, it was off by 264 K (51%; +264 K), or 135 K (26%; +84 K) with graphite, against 66 K. Those figures count as 650 °C the 2 that didn't grow below that, and the 7 that didn't decompose (1 with graphite)."], "members": [{"member": "Ir(C2H4)2Cp", "note": "None up to 923 K in rev-vdW-DF2, r²SCAN+rVV10, optB88-vdW and RPBE. Any metal from the precursor by itself grows at this compound face's rates, though it would soon cover the face, so such growth may be false. The precursor's carbon has no sink in the model's main runs, so any that stays shuts the face, and limits the growth by assumption. A lack of deposition by the precursor alone, or a window's upper end, is therefore no sign that it's stable. In the other limit, if its carbon can also become graphite with no barrier, which may be too easy, the precursor alone first goes on depositing at 400 °C in rev-vdW-DF2. Only bare C atoms and chains become graphite, so any other fragments can jam the face, and delay that by over 100 K."}, {"member": "Ir(CH2CHCH2)(CO)3", "note": "None up to 923 K in rev-vdW-DF2, r²SCAN+rVV10 and optB88-vdW. How much of it would form wasn't calculated. At 625 °C in RPBE the deposit's ratio of Si to Ir is over an eighth off 1, so some or all of it is another silicide or the metal, though it counts as IrSi. Any metal from the precursor by itself grows at this compound face's rates, though it would soon cover the face, so such growth may be false. The precursor's carbon has no sink in the model's main runs, so any that stays shuts the face, and limits the growth by assumption. A lack of deposition by the precursor alone, or a window's upper end, is therefore no sign that it's stable. In the other limit, if its carbon can also become graphite with no barrier, which may be too easy, the precursor alone first goes on depositing at 225 °C in rev-vdW-DF2. Only bare C atoms and chains become graphite, so any other fragments can jam the face, and delay that by over 100 K."}, {"member": "Ir(CH2CHCH2)3", "note": "None up to 923 K in rev-vdW-DF2, r²SCAN+rVV10, optB88-vdW and RPBE. Any metal from the precursor by itself grows at this compound face's rates, though it would soon cover the face, so such growth may be false. The precursor's carbon has no sink in the model's main runs, so any that stays shuts the face, and limits the growth by assumption. A lack of deposition by the precursor alone, or a window's upper end, is therefore no sign that it's stable. In the other limit, if its carbon can also become graphite with no barrier, which may be too easy, the precursor alone first goes on depositing at 225 °C in rev-vdW-DF2. Only bare C atoms and chains become graphite, so any other fragments can jam the face, and delay that by over 100 K."}, {"member": "Ir(EtCp)(cod)", "note": "None up to 923 K in rev-vdW-DF2, r²SCAN+rVV10, optB88-vdW and RPBE. Any metal from the precursor by itself grows at this compound face's rates, though it would soon cover the face, so such growth may be false. The precursor's carbon has no sink in the model's main runs, so any that stays shuts the face, and limits the growth by assumption. A lack of deposition by the precursor alone, or a window's upper end, is therefore no sign that it's stable. In the other limit, if its carbon can also become graphite with no barrier, which may be too easy, the precursor alone first goes on depositing at 500 °C in rev-vdW-DF2. Only bare C atoms and chains become graphite, so any other fragments can jam the face, and delay that by over 100 K. Growth counts as self-limited at 600 to 625 °C in optB88-vdW, though it's unlimited at a lower temperature. Only thresholds tell the two apart, so it may still rise in step with the dose."}, {"member": "Ir(Me-amd)(CO)2", "note": "None up to 923 K in rev-vdW-DF2, r²SCAN+rVV10 and optB88-vdW. In optB88-vdW it may lie at a temperature above 673 K whose equations couldn't be integrated. The cycles already deposit from 798 K in RPBE (solid C), and only the favouring of that solid keeps this from counting. How much of it would form wasn't calculated. At 550 to 575 °C in RPBE the deposit's ratio of Si to Ir is over an eighth off 1, so some or all of it is another silicide or the metal, though it counts as IrSi. Any metal from the precursor by itself grows at this compound face's rates, though it would soon cover the face, so such growth may be false. As the precursor lands, a ligand already lets go of much of its hold on the metal, so its binding includes that, and its first barriers aren't those of the whole molecule. Whether a search finds such a form is partly chance, and can make similar precursors' binding differ by over 2 eV. The precursor's carbon has no sink in the model's main runs, so any that stays shuts the face, and limits the growth by assumption. A lack of deposition by the precursor alone, or a window's upper end, is therefore no sign that it's stable. In the other limit, if its carbon can also become graphite with no barrier, which may be too easy, the precursor alone first goes on depositing at 225 °C in rev-vdW-DF2. Only bare C atoms and chains become graphite, so any other fragments can jam the face, and delay that by over 100 K.", "RPBE": 823.0}, {"member": "Ir(acac)(CO)2", "note": "None up to 923 K in rev-vdW-DF2, r²SCAN+rVV10, optB88-vdW and RPBE. Any metal from the precursor by itself grows at this compound face's rates, though it would soon cover the face, so such growth may be false. As the precursor lands, a ligand already lets go of much of its hold on the metal, so its binding includes that, and its first barriers aren't those of the whole molecule. Whether a search finds such a form is partly chance, and can make similar precursors' binding differ by over 2 eV. The precursor's carbon has no sink in the model's main runs, so any that stays shuts the face, and limits the growth by assumption. A lack of deposition by the precursor alone, or a window's upper end, is therefore no sign that it's stable. In the other limit, if its carbon can also become graphite with no barrier, which may be too easy, the precursor alone first goes on depositing at 550 °C in rev-vdW-DF2. Only bare C atoms and chains become graphite, so any other fragments can jam the face, and delay that by over 100 K. In rev-vdW-DF2 at 350 to 400 °C a dose converts or removes nearly all of the main solid in the one layer within reach, so with a deeper reach it might go on. Near or below the simulated amounts of O*, DFT's layers rebuild the face or react, so their saturation is unsure, and a real face may go on reacting."}, {"member": "Ir(acac)3", "note": "None up to 923 K in rev-vdW-DF2, r²SCAN+rVV10, optB88-vdW and RPBE. Any metal from the precursor by itself grows at this compound face's rates, though it would soon cover the face, so such growth may be false. The precursor's carbon has no sink in the model's main runs, so any that stays shuts the face, and limits the growth by assumption. A lack of deposition by the precursor alone, or a window's upper end, is therefore no sign that it's stable. In the other limit, if its carbon can also become graphite with no barrier, which may be too easy, the precursor alone first goes on depositing at 250 °C in rev-vdW-DF2. Only bare C atoms and chains become graphite, so any other fragments can jam the face, and delay that by over 100 K."}, {"member": "IrCl(CO)3", "note": "None up to 923 K in rev-vdW-DF2, r²SCAN+rVV10 and optB88-vdW. Any metal from the precursor by itself grows at this compound face's rates, though it would soon cover the face, so such growth may be false. At 250 °C in optB88-vdW the deposit rises in step with the precursor's dose, though the precursor alone deposits almost nothing. That run has only the shared steps, and may crowd the precursor's own O, N or Si differently, so either result may be false. The precursor's carbon has no sink in the model's main runs, so any that stays shuts the face, and limits the growth by assumption. A lack of deposition by the precursor alone, or a window's upper end, is therefore no sign that it's stable. In the other limit, if its carbon can also become graphite with no barrier, which may be too easy, the precursor alone first goes on depositing at 325 °C in rev-vdW-DF2. Only bare C atoms and chains become graphite, so any other fragments can jam the face, and delay that by over 100 K. Growth counts as self-limited at 325 °C in rev-vdW-DF2, but may not be saturated, since at up to 100 K less the deposit rises steeply with a longer dose. At 200 to 225 °C in RPBE the cycles don't settle, but swing, and their mean is given. Such swings need the model's uniform layer, and may not be real. In rev-vdW-DF2 at 325 to 400 °C a dose converts or removes nearly all of the main solid in the one layer within reach, so with a deeper reach it might go on.", "RPBE": 423.0}, {"member": "IrCl3", "note": "None up to 923 K in optB88-vdW and RPBE. With shared crowding, none. Any metal from the precursor by itself grows at this compound face's rates, though it would soon cover the face, so such growth may be false. In rev-vdW-DF2, if it is as volatile as IrI3, IrCl3's dose is over 10,000 times its vapour pressure at 50 to 600 °C, so it would probably just condense there. The model doesn't let it, so any growth there may be false. In rev-vdW-DF2 at 150 to 300 °C a dose converts or removes nearly all of the main solid in the one layer within reach, so with a deeper reach it might go on. Near or below the simulated amounts of Cl*, DFT's layers rebuild the face or react, so their saturation is unsure, and a real face may go on reacting.", "rev-vdW-DF2": 348.0, "r²SCAN+rVV10": 398.0}, {"member": "IrCp(CO)2", "note": "None up to 923 K in rev-vdW-DF2, r²SCAN+rVV10, optB88-vdW and RPBE. Any metal from the precursor by itself grows at this compound face's rates, though it would soon cover the face, so such growth may be false. As the precursor lands, a ligand already lets go of much of its hold on the metal, so its binding includes that, and its first barriers aren't those of the whole molecule. Whether a search finds such a form is partly chance, and can make similar precursors' binding differ by over 2 eV. The precursor's carbon has no sink in the model's main runs, so any that stays shuts the face, and limits the growth by assumption. A lack of deposition by the precursor alone, or a window's upper end, is therefore no sign that it's stable. In the other limit, if its carbon can also become graphite with no barrier, which may be too easy, the precursor alone first goes on depositing at 350 °C in rev-vdW-DF2. Only bare C atoms and chains become graphite, so any other fragments can jam the face, and delay that by over 100 K."}, {"member": "IrF6", "note": "None up to 923 K in r²SCAN+rVV10 and optB88-vdW. Perhaps lower in rev-vdW-DF2. With shared crowding, none. At 250 °C in RPBE the deposit's ratio of Si to Ir is over an eighth off 1, so some or all of it is another silicide or the metal, though it counts as IrSi. IrF4 leaves as fast as its vapour pressure in the model allows at 50 to 75 °C in r²SCAN+rVV10; 50 to 75 °C in optB88-vdW. That rate is an upper bound, and the pressure can be several powers of ten off, so any etching, onset or end of growth there is unsure. In rev-vdW-DF2 at 50 to 400 °C a dose converts or removes nearly all of the main solid in the one layer within reach, so with a deeper reach it might go on. Near or below the simulated amounts of F*, DFT's layers rebuild the face or react, so their saturation is unsure, and a real face may go on reacting.", "rev-vdW-DF2": 323.0, "RPBE": 498.0}, {"member": "IrH(PF3)4", "note": "None up to 923 K in rev-vdW-DF2, r²SCAN+rVV10, optB88-vdW and RPBE. Any metal from the precursor by itself grows at this compound face's rates, though it would soon cover the face, so such growth may be false. Near or below the simulated amounts of P*, DFT's layers rebuild the face or react, so their saturation is unsure, and a real face may go on reacting."}]}, {"quantity": "the lowest temperature at which the precursor by itself goes on depositing its metal, or a carbide, nitride, oxide or phosphide of it, in K", "methods_and_checks": ["Our own mean-field simulations of thermal ALD on one face of the film, every 25 °C from 50 to 650 °C, with rate constants from plane-wave DFT: rev-vdW-DF2's structures and vibrations, and each functional's single points. Doses are 10 Pa of the precursor for 2 s and 100 Pa of each co-reactant for 10 s. optB88-vdW is close kin to rev-vdW-DF2, and RPBE has no dispersion, which can give a molecule a false barrier to landing. The model has only the film's own surface and buries free carbon only where a quantity says so, so it can miss the decomposition that ends a real window. It assumes that by-products never return, so that an uphill cycle can run, that a dose of Si or B limits itself, and that just one layer of a compound film can react in a cycle, and mixes freely. It also assumes that H and a co-reactant's own species don't crowd the precursor's, though in DFT's layers they do. Many windows rest on that, so a note gives rev-vdW-DF2's value with shared crowding where it differs. Each cycle has its own list of steps, whose choice can change a carbon-bearing precursor's growth hundreds of times, and decide whether there is any. A full layer can jam, since a step's products need their whole size in it, which can give a false lack of growth. Growth can be very sensitive to those sizes: making one residue 7% smaller cut one cycle's a hundredfold, and giving fragments that differ only in H their own sizes, in place of one, moved some onsets by over 200 K, in several functionals alike. Growth counts as the film's where it's near its composition, the precursor doesn't go on depositing with its residues, and no one foreign solid stays favoured, with over one atom a nm² of its foreign elements on the face, through all the doses (in unlimited growth, the precursor's) of the last cycle, or of most of the last ones where they swing. One usually is after some dose, so a real film may be impure. Growth doesn't count as self-limited where a longer dose of the precursor, or of a co-reactant with Al or Zn, was found to raise the deposit steeply, to several layers. All four functionals put every checked deposition from a halide, a carbonyl or RuO4 too far uphill, by about half of its enthalpy's mean size, so a lack of growth, or etching, may be false even where they agree. This model missed our pass mark against published processes (70% of each outcome right, and temperatures within 50 K, better than guessing their median and 75% in order). So did an earlier version, whose cases guided its changes. It ran at its own doses, on flat faces, and is fitted to no case, but wasn't built blind to any. Growth counted, self-limited or not, at any temperature that the paper tried, unless one foreign solid stayed favoured. The figures are rev-vdW-DF2's. Its new cases are too few for a pass. Of 6 processes that grew the metal, it grew it in 3, but all of those are just old cases with one more dose. In 6 that grew an oxide or a nitride, it grew no metal, but nothing else either. For 7 precursors, its temperatures of decomposition were a mean 219 K from the published ones (42% of the absolute temperature; +162 K with its sign), or 120 K (23%; +40 K) if their carbon can become graphite, against 85 K for guessing their median. Many of the published ones are only upper bounds, and one is disputed. On the old cases, which are no test of the changes, it grew the metal in 19 of the 24 that did (RPBE in 4, and rev-vdW-DF2 in 2 if every adsorbate crowds every other), and wrongly in 3 of the 11 that didn't. It was off by 78 K (16%; +58 K) in 18 lowest reported temperatures of growth, against 47 K for guessing, and by 267 K (50%; +255 K) in 8 of decomposition, or 126 K (24%; +37 K) with graphite, against 86 K. Temperatures outside 50 to 650 °C count as those ends, and without graphite 9 of the 15 precursors didn't decompose below 650 °C. Most of the processes that grew the metal burn the ligands of Ru, Rh or Ir, and none confirms the model's growth from a chloride, or of a silicide or an aluminide. The model also missed our pass mark on published processes for Co, Cu, Ni, Pt, W and four nitrides, with no silicide or aluminide among them. They were listed beforehand, but the model was then changed after runs on closely related cycles, and a few weren't calculated. In rev-vdW-DF2 it grew the metal in 13 of 15 that did (7 if every adsorbate crowds every other, and 4 in RPBE), though two of those were only a Cu precursor's own decomposition. The count stayed at 13 until more of nitrogen's steps were added, which made it 14, but that came after these results had been seen, so the gain is no test. It grew the metal in just 2 of 12 more that had been set aside as poorer tests. It grew a conducting nitride in 2 of 10 that did, and only from 450 °C. Of 28 that gave an oxide, another nitride or nothing, it wrongly grew the conductor in 11 (4 with that crowding), and nothing in 14. With O₂ or O₃ as the only co-reactant, all 12 processes of Co, Cu, Ni and W really gave oxides, but it gave the metal in 7. It was off by a mean 122 K (23% of the absolute temperature; +89 K with its sign) in 11 lowest reported temperatures of growth, most of all on the nitrides, against 79 K for guessing their median. In 11 temperatures of decomposition, many only bounds and none on Cu or Ni, it was off by 264 K (51%; +264 K), or 135 K (26%; +84 K) with graphite, against 66 K. Those figures count as 650 °C the 2 that didn't grow below that, and the 7 that didn't decompose (1 with graphite)."], "members": [{"member": "Ir(C2H4)2Cp", "note": "No temperature can be given in RPBE. Any metal from the precursor by itself grows at this compound face's rates, though it would soon cover the face, so such growth may be false. The precursor's carbon has no sink in the model's main runs, so any that stays shuts the face, and limits the growth by assumption. A lack of deposition by the precursor alone, or a window's upper end, is therefore no sign that it's stable. In the other limit, if its carbon can also become graphite with no barrier, which may be too easy, the precursor alone first goes on depositing at 400 °C in rev-vdW-DF2. Only bare C atoms and chains become graphite, so any other fragments can jam the face, and delay that by over 100 K.", "rev-vdW-DF2": 723.0, "r²SCAN+rVV10": 748.0, "optB88-vdW": 698.0}, {"member": "Ir(CH2CHCH2)(CO)3", "note": "Any metal from the precursor by itself grows at this compound face's rates, though it would soon cover the face, so such growth may be false. The precursor's carbon has no sink in the model's main runs, so any that stays shuts the face, and limits the growth by assumption. A lack of deposition by the precursor alone, or a window's upper end, is therefore no sign that it's stable. In the other limit, if its carbon can also become graphite with no barrier, which may be too easy, the precursor alone first goes on depositing at 225 °C in rev-vdW-DF2. Only bare C atoms and chains become graphite, so any other fragments can jam the face, and delay that by over 100 K.", "rev-vdW-DF2": 498.0, "optB88-vdW": 498.0}, {"member": "Ir(CH2CHCH2)3", "note": "No temperature can be given in RPBE. Any metal from the precursor by itself grows at this compound face's rates, though it would soon cover the face, so such growth may be false. The precursor's carbon has no sink in the model's main runs, so any that stays shuts the face, and limits the growth by assumption. A lack of deposition by the precursor alone, or a window's upper end, is therefore no sign that it's stable. In the other limit, if its carbon can also become graphite with no barrier, which may be too easy, the precursor alone first goes on depositing at 225 °C in rev-vdW-DF2. Only bare C atoms and chains become graphite, so any other fragments can jam the face, and delay that by over 100 K.", "rev-vdW-DF2": 498.0}, {"member": "Ir(EtCp)(cod)", "note": "No temperature can be given in rev-vdW-DF2, r²SCAN+rVV10 and RPBE. Any metal from the precursor by itself grows at this compound face's rates, though it would soon cover the face, so such growth may be false. The precursor's carbon has no sink in the model's main runs, so any that stays shuts the face, and limits the growth by assumption. A lack of deposition by the precursor alone, or a window's upper end, is therefore no sign that it's stable. In the other limit, if its carbon can also become graphite with no barrier, which may be too easy, the precursor alone first goes on depositing at 500 °C in rev-vdW-DF2. Only bare C atoms and chains become graphite, so any other fragments can jam the face, and delay that by over 100 K.", "optB88-vdW": 798.0}, {"member": "Ir(Me-amd)(CO)2", "note": "Any metal from the precursor by itself grows at this compound face's rates, though it would soon cover the face, so such growth may be false. As the precursor lands, a ligand already lets go of much of its hold on the metal, so its binding includes that, and its first barriers aren't those of the whole molecule. Whether a search finds such a form is partly chance, and can make similar precursors' binding differ by over 2 eV. The precursor's carbon has no sink in the model's main runs, so any that stays shuts the face, and limits the growth by assumption. A lack of deposition by the precursor alone, or a window's upper end, is therefore no sign that it's stable. In the other limit, if its carbon can also become graphite with no barrier, which may be too easy, the precursor alone first goes on depositing at 225 °C in rev-vdW-DF2. Only bare C atoms and chains become graphite, so any other fragments can jam the face, and delay that by over 100 K.", "rev-vdW-DF2": 498.0, "r²SCAN+rVV10": 573.0, "optB88-vdW": 448.0, "RPBE": 448.0}, {"member": "Ir(acac)(CO)2", "note": "No temperature can be given in r²SCAN+rVV10, optB88-vdW and RPBE. Any metal from the precursor by itself grows at this compound face's rates, though it would soon cover the face, so such growth may be false. As the precursor lands, a ligand already lets go of much of its hold on the metal, so its binding includes that, and its first barriers aren't those of the whole molecule. Whether a search finds such a form is partly chance, and can make similar precursors' binding differ by over 2 eV. The precursor's carbon has no sink in the model's main runs, so any that stays shuts the face, and limits the growth by assumption. A lack of deposition by the precursor alone, or a window's upper end, is therefore no sign that it's stable. In the other limit, if its carbon can also become graphite with no barrier, which may be too easy, the precursor alone first goes on depositing at 550 °C in rev-vdW-DF2. Only bare C atoms and chains become graphite, so any other fragments can jam the face, and delay that by over 100 K. Near or below the simulated amounts of O*, DFT's layers rebuild the face or react, so their saturation is unsure, and a real face may go on reacting.", "rev-vdW-DF2": 823.0}, {"member": "Ir(acac)3", "note": "No temperature can be given in RPBE. Any metal from the precursor by itself grows at this compound face's rates, though it would soon cover the face, so such growth may be false. The precursor's carbon has no sink in the model's main runs, so any that stays shuts the face, and limits the growth by assumption. A lack of deposition by the precursor alone, or a window's upper end, is therefore no sign that it's stable. In the other limit, if its carbon can also become graphite with no barrier, which may be too easy, the precursor alone first goes on depositing at 250 °C in rev-vdW-DF2. Only bare C atoms and chains become graphite, so any other fragments can jam the face, and delay that by over 100 K.", "r²SCAN+rVV10": 598.0, "optB88-vdW": 623.0}, {"member": "IrCl(CO)3", "note": "Any metal from the precursor by itself grows at this compound face's rates, though it would soon cover the face, so such growth may be false. At 250 °C in optB88-vdW the deposit rises in step with the precursor's dose, though the precursor alone deposits almost nothing. That run has only the shared steps, and may crowd the precursor's own O, N or Si differently, so either result may be false. The precursor's carbon has no sink in the model's main runs, so any that stays shuts the face, and limits the growth by assumption. A lack of deposition by the precursor alone, or a window's upper end, is therefore no sign that it's stable. In the other limit, if its carbon can also become graphite with no barrier, which may be too easy, the precursor alone first goes on depositing at 325 °C in rev-vdW-DF2. Only bare C atoms and chains become graphite, so any other fragments can jam the face, and delay that by over 100 K. ", "rev-vdW-DF2": 598.0, "r²SCAN+rVV10": 623.0, "optB88-vdW": 623.0, "RPBE": 673.0}, {"member": "IrCl3", "note": "Any metal from the precursor by itself grows at this compound face's rates, though it would soon cover the face, so such growth may be false. In rev-vdW-DF2, if it is as volatile as IrI3, IrCl3's dose is over 10,000 times its vapour pressure at 50 to 600 °C, so it would probably just condense there. The model doesn't let it, so any growth there may be false. Near or below the simulated amounts of Cl*, DFT's layers rebuild the face or react, so their saturation is unsure, and a real face may go on reacting.", "rev-vdW-DF2": 448.0, "r²SCAN+rVV10": 473.0, "optB88-vdW": 473.0, "RPBE": 373.0}, {"member": "IrCp(CO)2", "note": "With shared crowding, 673 K. Any metal from the precursor by itself grows at this compound face's rates, though it would soon cover the face, so such growth may be false. As the precursor lands, a ligand already lets go of much of its hold on the metal, so its binding includes that, and its first barriers aren't those of the whole molecule. Whether a search finds such a form is partly chance, and can make similar precursors' binding differ by over 2 eV. The precursor's carbon has no sink in the model's main runs, so any that stays shuts the face, and limits the growth by assumption. A lack of deposition by the precursor alone, or a window's upper end, is therefore no sign that it's stable. In the other limit, if its carbon can also become graphite with no barrier, which may be too easy, the precursor alone first goes on depositing at 350 °C in rev-vdW-DF2. Only bare C atoms and chains become graphite, so any other fragments can jam the face, and delay that by over 100 K.", "r²SCAN+rVV10": 723.0, "RPBE": 698.0}, {"member": "IrF6", "note": "None up to 923 K in rev-vdW-DF2, r²SCAN+rVV10, optB88-vdW and RPBE. Near or below the simulated amounts of F*, DFT's layers rebuild the face or react, so their saturation is unsure, and a real face may go on reacting."}, {"member": "IrH(PF3)4", "note": "None up to 923 K in RPBE. Any metal from the precursor by itself grows at this compound face's rates, though it would soon cover the face, so such growth may be false. Near or below the simulated amounts of P*, DFT's layers rebuild the face or react, so their saturation is unsure, and a real face may go on reacting.", "rev-vdW-DF2": 898.0, "r²SCAN+rVV10": 923.0}]}, {"quantity": "the lowest temperature at which one dose of the precursor by itself leaves a C atom a nm² in broken ligands, in K", "methods_and_checks": ["Our own mean-field simulations of thermal ALD on one face of the film, every 25 °C from 50 to 650 °C, with rate constants from plane-wave DFT: rev-vdW-DF2's structures and vibrations, and each functional's single points. Doses are 10 Pa of the precursor for 2 s and 100 Pa of each co-reactant for 10 s. optB88-vdW is close kin to rev-vdW-DF2, and RPBE has no dispersion, which can give a molecule a false barrier to landing. The model has only the film's own surface and buries free carbon only where a quantity says so, so it can miss the decomposition that ends a real window. It assumes that by-products never return, so that an uphill cycle can run, that a dose of Si or B limits itself, and that just one layer of a compound film can react in a cycle, and mixes freely. It also assumes that H and a co-reactant's own species don't crowd the precursor's, though in DFT's layers they do. Many windows rest on that, so a note gives rev-vdW-DF2's value with shared crowding where it differs. Each cycle has its own list of steps, whose choice can change a carbon-bearing precursor's growth hundreds of times, and decide whether there is any. A full layer can jam, since a step's products need their whole size in it, which can give a false lack of growth. Growth can be very sensitive to those sizes: making one residue 7% smaller cut one cycle's a hundredfold, and giving fragments that differ only in H their own sizes, in place of one, moved some onsets by over 200 K, in several functionals alike. Growth counts as the film's where it's near its composition, the precursor doesn't go on depositing with its residues, and no one foreign solid stays favoured, with over one atom a nm² of its foreign elements on the face, through all the doses (in unlimited growth, the precursor's) of the last cycle, or of most of the last ones where they swing. One usually is after some dose, so a real film may be impure. Growth doesn't count as self-limited where a longer dose of the precursor, or of a co-reactant with Al or Zn, was found to raise the deposit steeply, to several layers. All four functionals put every checked deposition from a halide, a carbonyl or RuO4 too far uphill, by about half of its enthalpy's mean size, so a lack of growth, or etching, may be false even where they agree. This model missed our pass mark against published processes (70% of each outcome right, and temperatures within 50 K, better than guessing their median and 75% in order). So did an earlier version, whose cases guided its changes. It ran at its own doses, on flat faces, and is fitted to no case, but wasn't built blind to any. Growth counted, self-limited or not, at any temperature that the paper tried, unless one foreign solid stayed favoured. The figures are rev-vdW-DF2's. Its new cases are too few for a pass. Of 6 processes that grew the metal, it grew it in 3, but all of those are just old cases with one more dose. In 6 that grew an oxide or a nitride, it grew no metal, but nothing else either. For 7 precursors, its temperatures of decomposition were a mean 219 K from the published ones (42% of the absolute temperature; +162 K with its sign), or 120 K (23%; +40 K) if their carbon can become graphite, against 85 K for guessing their median. Many of the published ones are only upper bounds, and one is disputed. On the old cases, which are no test of the changes, it grew the metal in 19 of the 24 that did (RPBE in 4, and rev-vdW-DF2 in 2 if every adsorbate crowds every other), and wrongly in 3 of the 11 that didn't. It was off by 78 K (16%; +58 K) in 18 lowest reported temperatures of growth, against 47 K for guessing, and by 267 K (50%; +255 K) in 8 of decomposition, or 126 K (24%; +37 K) with graphite, against 86 K. Temperatures outside 50 to 650 °C count as those ends, and without graphite 9 of the 15 precursors didn't decompose below 650 °C. Most of the processes that grew the metal burn the ligands of Ru, Rh or Ir, and none confirms the model's growth from a chloride, or of a silicide or an aluminide. The model also missed our pass mark on published processes for Co, Cu, Ni, Pt, W and four nitrides, with no silicide or aluminide among them. They were listed beforehand, but the model was then changed after runs on closely related cycles, and a few weren't calculated. In rev-vdW-DF2 it grew the metal in 13 of 15 that did (7 if every adsorbate crowds every other, and 4 in RPBE), though two of those were only a Cu precursor's own decomposition. The count stayed at 13 until more of nitrogen's steps were added, which made it 14, but that came after these results had been seen, so the gain is no test. It grew the metal in just 2 of 12 more that had been set aside as poorer tests. It grew a conducting nitride in 2 of 10 that did, and only from 450 °C. Of 28 that gave an oxide, another nitride or nothing, it wrongly grew the conductor in 11 (4 with that crowding), and nothing in 14. With O₂ or O₃ as the only co-reactant, all 12 processes of Co, Cu, Ni and W really gave oxides, but it gave the metal in 7. It was off by a mean 122 K (23% of the absolute temperature; +89 K with its sign) in 11 lowest reported temperatures of growth, most of all on the nitrides, against 79 K for guessing their median. In 11 temperatures of decomposition, many only bounds and none on Cu or Ni, it was off by 264 K (51%; +264 K), or 135 K (26%; +84 K) with graphite, against 66 K. Those figures count as 650 °C the 2 that didn't grow below that, and the 7 that didn't decompose (1 with graphite)."], "members": [{"member": "Ir(C2H4)2Cp", "note": "None up to 923 K in RPBE. Perhaps lower in r²SCAN+rVV10. Any metal from the precursor by itself grows at this compound face's rates, though it would soon cover the face, so such growth may be false. The precursor's carbon has no sink in the model's main runs, so any that stays shuts the face, and limits the growth by assumption. A lack of deposition by the precursor alone, or a window's upper end, is therefore no sign that it's stable. In the other limit, if its carbon can also become graphite with no barrier, which may be too easy, the precursor alone first goes on depositing at 400 °C in rev-vdW-DF2. Only bare C atoms and chains become graphite, so any other fragments can jam the face, and delay that by over 100 K.", "r²SCAN+rVV10": 323.0, "optB88-vdW": 498.0}, {"member": "Ir(CH2CHCH2)(CO)3", "note": "Perhaps lower in rev-vdW-DF2, r²SCAN+rVV10, optB88-vdW and RPBE. Any metal from the precursor by itself grows at this compound face's rates, though it would soon cover the face, so such growth may be false. The precursor's carbon has no sink in the model's main runs, so any that stays shuts the face, and limits the growth by assumption. A lack of deposition by the precursor alone, or a window's upper end, is therefore no sign that it's stable. In the other limit, if its carbon can also become graphite with no barrier, which may be too easy, the precursor alone first goes on depositing at 225 °C in rev-vdW-DF2. Only bare C atoms and chains become graphite, so any other fragments can jam the face, and delay that by over 100 K.", "rev-vdW-DF2": 323.0, "r²SCAN+rVV10": 323.0, "optB88-vdW": 323.0, "RPBE": 323.0}, {"member": "Ir(CH2CHCH2)3", "note": "None up to 923 K in RPBE. Perhaps lower in rev-vdW-DF2, r²SCAN+rVV10 and optB88-vdW. With shared crowding, 348 K. Any metal from the precursor by itself grows at this compound face's rates, though it would soon cover the face, so such growth may be false. The precursor's carbon has no sink in the model's main runs, so any that stays shuts the face, and limits the growth by assumption. A lack of deposition by the precursor alone, or a window's upper end, is therefore no sign that it's stable. In the other limit, if its carbon can also become graphite with no barrier, which may be too easy, the precursor alone first goes on depositing at 225 °C in rev-vdW-DF2. Only bare C atoms and chains become graphite, so any other fragments can jam the face, and delay that by over 100 K.", "rev-vdW-DF2": 323.0, "r²SCAN+rVV10": 323.0, "optB88-vdW": 323.0}, {"member": "Ir(EtCp)(cod)", "note": "None up to 923 K in RPBE. Perhaps lower in rev-vdW-DF2, r²SCAN+rVV10 and optB88-vdW. Any metal from the precursor by itself grows at this compound face's rates, though it would soon cover the face, so such growth may be false. The precursor's carbon has no sink in the model's main runs, so any that stays shuts the face, and limits the growth by assumption. A lack of deposition by the precursor alone, or a window's upper end, is therefore no sign that it's stable. In the other limit, if its carbon can also become graphite with no barrier, which may be too easy, the precursor alone first goes on depositing at 500 °C in rev-vdW-DF2. Only bare C atoms and chains become graphite, so any other fragments can jam the face, and delay that by over 100 K.", "rev-vdW-DF2": 323.0, "r²SCAN+rVV10": 323.0, "optB88-vdW": 323.0}, {"member": "Ir(Me-amd)(CO)2", "note": "Perhaps lower in rev-vdW-DF2, r²SCAN+rVV10 and optB88-vdW. Any metal from the precursor by itself grows at this compound face's rates, though it would soon cover the face, so such growth may be false. As the precursor lands, a ligand already lets go of much of its hold on the metal, so its binding includes that, and its first barriers aren't those of the whole molecule. Whether a search finds such a form is partly chance, and can make similar precursors' binding differ by over 2 eV. The precursor's carbon has no sink in the model's main runs, so any that stays shuts the face, and limits the growth by assumption. A lack of deposition by the precursor alone, or a window's upper end, is therefore no sign that it's stable. In the other limit, if its carbon can also become graphite with no barrier, which may be too easy, the precursor alone first goes on depositing at 225 °C in rev-vdW-DF2. Only bare C atoms and chains become graphite, so any other fragments can jam the face, and delay that by over 100 K.", "rev-vdW-DF2": 323.0, "r²SCAN+rVV10": 323.0, "optB88-vdW": 323.0, "RPBE": 373.0}, {"member": "Ir(acac)(CO)2", "note": "Perhaps lower in rev-vdW-DF2, r²SCAN+rVV10, optB88-vdW and RPBE. Any metal from the precursor by itself grows at this compound face's rates, though it would soon cover the face, so such growth may be false. As the precursor lands, a ligand already lets go of much of its hold on the metal, so its binding includes that, and its first barriers aren't those of the whole molecule. Whether a search finds such a form is partly chance, and can make similar precursors' binding differ by over 2 eV. The precursor's carbon has no sink in the model's main runs, so any that stays shuts the face, and limits the growth by assumption. A lack of deposition by the precursor alone, or a window's upper end, is therefore no sign that it's stable. In the other limit, if its carbon can also become graphite with no barrier, which may be too easy, the precursor alone first goes on depositing at 550 °C in rev-vdW-DF2. Only bare C atoms and chains become graphite, so any other fragments can jam the face, and delay that by over 100 K. Near or below the simulated amounts of O*, DFT's layers rebuild the face or react, so their saturation is unsure, and a real face may go on reacting.", "rev-vdW-DF2": 323.0, "r²SCAN+rVV10": 323.0, "optB88-vdW": 323.0, "RPBE": 323.0}, {"member": "Ir(acac)3", "note": "None up to 923 K in RPBE. Any metal from the precursor by itself grows at this compound face's rates, though it would soon cover the face, so such growth may be false. The precursor's carbon has no sink in the model's main runs, so any that stays shuts the face, and limits the growth by assumption. A lack of deposition by the precursor alone, or a window's upper end, is therefore no sign that it's stable. In the other limit, if its carbon can also become graphite with no barrier, which may be too easy, the precursor alone first goes on depositing at 250 °C in rev-vdW-DF2. Only bare C atoms and chains become graphite, so any other fragments can jam the face, and delay that by over 100 K.", "rev-vdW-DF2": 373.0, "r²SCAN+rVV10": 348.0, "optB88-vdW": 423.0}, {"member": "IrCl(CO)3", "note": "None up to 923 K in rev-vdW-DF2, r²SCAN+rVV10, optB88-vdW and RPBE. Any metal from the precursor by itself grows at this compound face's rates, though it would soon cover the face, so such growth may be false. At 250 °C in optB88-vdW the deposit rises in step with the precursor's dose, though the precursor alone deposits almost nothing. That run has only the shared steps, and may crowd the precursor's own O, N or Si differently, so either result may be false. The precursor's carbon has no sink in the model's main runs, so any that stays shuts the face, and limits the growth by assumption. A lack of deposition by the precursor alone, or a window's upper end, is therefore no sign that it's stable. In the other limit, if its carbon can also become graphite with no barrier, which may be too easy, the precursor alone first goes on depositing at 325 °C in rev-vdW-DF2. Only bare C atoms and chains become graphite, so any other fragments can jam the face, and delay that by over 100 K. "}, {"member": "IrCp(CO)2", "note": "Perhaps lower in rev-vdW-DF2, r²SCAN+rVV10 and optB88-vdW. With shared crowding, 473 K. Any metal from the precursor by itself grows at this compound face's rates, though it would soon cover the face, so such growth may be false. As the precursor lands, a ligand already lets go of much of its hold on the metal, so its binding includes that, and its first barriers aren't those of the whole molecule. Whether a search finds such a form is partly chance, and can make similar precursors' binding differ by over 2 eV. The precursor's carbon has no sink in the model's main runs, so any that stays shuts the face, and limits the growth by assumption. A lack of deposition by the precursor alone, or a window's upper end, is therefore no sign that it's stable. In the other limit, if its carbon can also become graphite with no barrier, which may be too easy, the precursor alone first goes on depositing at 350 °C in rev-vdW-DF2. Only bare C atoms and chains become graphite, so any other fragments can jam the face, and delay that by over 100 K.", "rev-vdW-DF2": 323.0, "r²SCAN+rVV10": 323.0, "optB88-vdW": 323.0, "RPBE": 348.0}]}, {"quantity": "the lowest temperature at which the precursor by itself goes on depositing if its carbon can also become graphite with no barrier, in K", "methods_and_checks": ["Our own mean-field simulations of thermal ALD on one face of the film, every 25 °C from 50 to 650 °C, with rate constants from plane-wave DFT: rev-vdW-DF2's structures and vibrations, and each functional's single points. Doses are 10 Pa of the precursor for 2 s and 100 Pa of each co-reactant for 10 s. optB88-vdW is close kin to rev-vdW-DF2, and RPBE has no dispersion, which can give a molecule a false barrier to landing. The model has only the film's own surface and buries free carbon only where a quantity says so, so it can miss the decomposition that ends a real window. It assumes that by-products never return, so that an uphill cycle can run, that a dose of Si or B limits itself, and that just one layer of a compound film can react in a cycle, and mixes freely. It also assumes that H and a co-reactant's own species don't crowd the precursor's, though in DFT's layers they do. Many windows rest on that, so a note gives rev-vdW-DF2's value with shared crowding where it differs. Each cycle has its own list of steps, whose choice can change a carbon-bearing precursor's growth hundreds of times, and decide whether there is any. A full layer can jam, since a step's products need their whole size in it, which can give a false lack of growth. Growth can be very sensitive to those sizes: making one residue 7% smaller cut one cycle's a hundredfold, and giving fragments that differ only in H their own sizes, in place of one, moved some onsets by over 200 K, in several functionals alike. Growth counts as the film's where it's near its composition, the precursor doesn't go on depositing with its residues, and no one foreign solid stays favoured, with over one atom a nm² of its foreign elements on the face, through all the doses (in unlimited growth, the precursor's) of the last cycle, or of most of the last ones where they swing. One usually is after some dose, so a real film may be impure. Growth doesn't count as self-limited where a longer dose of the precursor, or of a co-reactant with Al or Zn, was found to raise the deposit steeply, to several layers. All four functionals put every checked deposition from a halide, a carbonyl or RuO4 too far uphill, by about half of its enthalpy's mean size, so a lack of growth, or etching, may be false even where they agree. This model missed our pass mark against published processes (70% of each outcome right, and temperatures within 50 K, better than guessing their median and 75% in order). So did an earlier version, whose cases guided its changes. It ran at its own doses, on flat faces, and is fitted to no case, but wasn't built blind to any. Growth counted, self-limited or not, at any temperature that the paper tried, unless one foreign solid stayed favoured. The figures are rev-vdW-DF2's. Its new cases are too few for a pass. Of 6 processes that grew the metal, it grew it in 3, but all of those are just old cases with one more dose. In 6 that grew an oxide or a nitride, it grew no metal, but nothing else either. For 7 precursors, its temperatures of decomposition were a mean 219 K from the published ones (42% of the absolute temperature; +162 K with its sign), or 120 K (23%; +40 K) if their carbon can become graphite, against 85 K for guessing their median. Many of the published ones are only upper bounds, and one is disputed. On the old cases, which are no test of the changes, it grew the metal in 19 of the 24 that did (RPBE in 4, and rev-vdW-DF2 in 2 if every adsorbate crowds every other), and wrongly in 3 of the 11 that didn't. It was off by 78 K (16%; +58 K) in 18 lowest reported temperatures of growth, against 47 K for guessing, and by 267 K (50%; +255 K) in 8 of decomposition, or 126 K (24%; +37 K) with graphite, against 86 K. Temperatures outside 50 to 650 °C count as those ends, and without graphite 9 of the 15 precursors didn't decompose below 650 °C. Most of the processes that grew the metal burn the ligands of Ru, Rh or Ir, and none confirms the model's growth from a chloride, or of a silicide or an aluminide. The model also missed our pass mark on published processes for Co, Cu, Ni, Pt, W and four nitrides, with no silicide or aluminide among them. They were listed beforehand, but the model was then changed after runs on closely related cycles, and a few weren't calculated. In rev-vdW-DF2 it grew the metal in 13 of 15 that did (7 if every adsorbate crowds every other, and 4 in RPBE), though two of those were only a Cu precursor's own decomposition. The count stayed at 13 until more of nitrogen's steps were added, which made it 14, but that came after these results had been seen, so the gain is no test. It grew the metal in just 2 of 12 more that had been set aside as poorer tests. It grew a conducting nitride in 2 of 10 that did, and only from 450 °C. Of 28 that gave an oxide, another nitride or nothing, it wrongly grew the conductor in 11 (4 with that crowding), and nothing in 14. With O₂ or O₃ as the only co-reactant, all 12 processes of Co, Cu, Ni and W really gave oxides, but it gave the metal in 7. It was off by a mean 122 K (23% of the absolute temperature; +89 K with its sign) in 11 lowest reported temperatures of growth, most of all on the nitrides, against 79 K for guessing their median. In 11 temperatures of decomposition, many only bounds and none on Cu or Ni, it was off by 264 K (51%; +264 K), or 135 K (26%; +84 K) with graphite, against 66 K. Those figures count as 650 °C the 2 that didn't grow below that, and the 7 that didn't decompose (1 with graphite)."], "members": [{"member": "Ir(C2H4)2Cp", "note": "No temperature can be given in RPBE. Any metal from the precursor by itself grows at this compound face's rates, though it would soon cover the face, so such growth may be false. The precursor's carbon has no sink in the model's main runs, so any that stays shuts the face, and limits the growth by assumption. A lack of deposition by the precursor alone, or a window's upper end, is therefore no sign that it's stable. In the other limit, if its carbon can also become graphite with no barrier, which may be too easy, the precursor alone first goes on depositing at 400 °C in rev-vdW-DF2. Only bare C atoms and chains become graphite, so any other fragments can jam the face, and delay that by over 100 K.", "rev-vdW-DF2": 673.0, "r²SCAN+rVV10": 723.0, "optB88-vdW": 673.0}, {"member": "Ir(CH2CHCH2)(CO)3", "note": "Any metal from the precursor by itself grows at this compound face's rates, though it would soon cover the face, so such growth may be false. The precursor's carbon has no sink in the model's main runs, so any that stays shuts the face, and limits the growth by assumption. A lack of deposition by the precursor alone, or a window's upper end, is therefore no sign that it's stable. In the other limit, if its carbon can also become graphite with no barrier, which may be too easy, the precursor alone first goes on depositing at 225 °C in rev-vdW-DF2. Only bare C atoms and chains become graphite, so any other fragments can jam the face, and delay that by over 100 K.", "rev-vdW-DF2": 498.0, "optB88-vdW": 498.0}, {"member": "Ir(CH2CHCH2)3", "note": "No temperature can be given in RPBE. Any metal from the precursor by itself grows at this compound face's rates, though it would soon cover the face, so such growth may be false. The precursor's carbon has no sink in the model's main runs, so any that stays shuts the face, and limits the growth by assumption. A lack of deposition by the precursor alone, or a window's upper end, is therefore no sign that it's stable. In the other limit, if its carbon can also become graphite with no barrier, which may be too easy, the precursor alone first goes on depositing at 225 °C in rev-vdW-DF2. Only bare C atoms and chains become graphite, so any other fragments can jam the face, and delay that by over 100 K.", "rev-vdW-DF2": 498.0}, {"member": "Ir(EtCp)(cod)", "note": "No temperature can be given in RPBE. Any metal from the precursor by itself grows at this compound face's rates, though it would soon cover the face, so such growth may be false. The precursor's carbon has no sink in the model's main runs, so any that stays shuts the face, and limits the growth by assumption. A lack of deposition by the precursor alone, or a window's upper end, is therefore no sign that it's stable. In the other limit, if its carbon can also become graphite with no barrier, which may be too easy, the precursor alone first goes on depositing at 500 °C in rev-vdW-DF2. Only bare C atoms and chains become graphite, so any other fragments can jam the face, and delay that by over 100 K.", "rev-vdW-DF2": 773.0, "r²SCAN+rVV10": 798.0, "optB88-vdW": 773.0}, {"member": "Ir(Me-amd)(CO)2", "note": "Any metal from the precursor by itself grows at this compound face's rates, though it would soon cover the face, so such growth may be false. As the precursor lands, a ligand already lets go of much of its hold on the metal, so its binding includes that, and its first barriers aren't those of the whole molecule. Whether a search finds such a form is partly chance, and can make similar precursors' binding differ by over 2 eV. The precursor's carbon has no sink in the model's main runs, so any that stays shuts the face, and limits the growth by assumption. A lack of deposition by the precursor alone, or a window's upper end, is therefore no sign that it's stable. In the other limit, if its carbon can also become graphite with no barrier, which may be too easy, the precursor alone first goes on depositing at 225 °C in rev-vdW-DF2. Only bare C atoms and chains become graphite, so any other fragments can jam the face, and delay that by over 100 K.", "rev-vdW-DF2": 498.0, "r²SCAN+rVV10": 573.0, "optB88-vdW": 448.0, "RPBE": 448.0}, {"member": "Ir(acac)(CO)2", "note": "No temperature can be given in r²SCAN+rVV10, optB88-vdW and RPBE. Any metal from the precursor by itself grows at this compound face's rates, though it would soon cover the face, so such growth may be false. As the precursor lands, a ligand already lets go of much of its hold on the metal, so its binding includes that, and its first barriers aren't those of the whole molecule. Whether a search finds such a form is partly chance, and can make similar precursors' binding differ by over 2 eV. The precursor's carbon has no sink in the model's main runs, so any that stays shuts the face, and limits the growth by assumption. A lack of deposition by the precursor alone, or a window's upper end, is therefore no sign that it's stable. In the other limit, if its carbon can also become graphite with no barrier, which may be too easy, the precursor alone first goes on depositing at 550 °C in rev-vdW-DF2. Only bare C atoms and chains become graphite, so any other fragments can jam the face, and delay that by over 100 K. Near or below the simulated amounts of O*, DFT's layers rebuild the face or react, so their saturation is unsure, and a real face may go on reacting.", "rev-vdW-DF2": 823.0}, {"member": "Ir(acac)3", "note": "No temperature can be given in RPBE. Any metal from the precursor by itself grows at this compound face's rates, though it would soon cover the face, so such growth may be false. The precursor's carbon has no sink in the model's main runs, so any that stays shuts the face, and limits the growth by assumption. A lack of deposition by the precursor alone, or a window's upper end, is therefore no sign that it's stable. In the other limit, if its carbon can also become graphite with no barrier, which may be too easy, the precursor alone first goes on depositing at 250 °C in rev-vdW-DF2. Only bare C atoms and chains become graphite, so any other fragments can jam the face, and delay that by over 100 K.", "r²SCAN+rVV10": 598.0, "optB88-vdW": 623.0}, {"member": "IrCl(CO)3", "note": "Any metal from the precursor by itself grows at this compound face's rates, though it would soon cover the face, so such growth may be false. At 250 °C in optB88-vdW the deposit rises in step with the precursor's dose, though the precursor alone deposits almost nothing. That run has only the shared steps, and may crowd the precursor's own O, N or Si differently, so either result may be false. The precursor's carbon has no sink in the model's main runs, so any that stays shuts the face, and limits the growth by assumption. A lack of deposition by the precursor alone, or a window's upper end, is therefore no sign that it's stable. In the other limit, if its carbon can also become graphite with no barrier, which may be too easy, the precursor alone first goes on depositing at 325 °C in rev-vdW-DF2. Only bare C atoms and chains become graphite, so any other fragments can jam the face, and delay that by over 100 K. ", "rev-vdW-DF2": 598.0, "r²SCAN+rVV10": 623.0, "optB88-vdW": 623.0, "RPBE": 673.0}, {"member": "IrCp(CO)2", "note": "Any metal from the precursor by itself grows at this compound face's rates, though it would soon cover the face, so such growth may be false. As the precursor lands, a ligand already lets go of much of its hold on the metal, so its binding includes that, and its first barriers aren't those of the whole molecule. Whether a search finds such a form is partly chance, and can make similar precursors' binding differ by over 2 eV. The precursor's carbon has no sink in the model's main runs, so any that stays shuts the face, and limits the growth by assumption. A lack of deposition by the precursor alone, or a window's upper end, is therefore no sign that it's stable. In the other limit, if its carbon can also become graphite with no barrier, which may be too easy, the precursor alone first goes on depositing at 350 °C in rev-vdW-DF2. Only bare C atoms and chains become graphite, so any other fragments can jam the face, and delay that by over 100 K.", "rev-vdW-DF2": 623.0, "r²SCAN+rVV10": 673.0, "optB88-vdW": 623.0, "RPBE": 723.0}]}, {"quantity": "the width of the film's window of self-limited growth up to 400 °C, in K (25 for each temperature in it)", "methods_and_checks": ["Our own mean-field simulations of thermal ALD on one face of the film, every 25 °C from 50 to 650 °C, with rate constants from plane-wave DFT: rev-vdW-DF2's structures and vibrations, and each functional's single points. Doses are 10 Pa of the precursor for 2 s and 100 Pa of each co-reactant for 10 s. optB88-vdW is close kin to rev-vdW-DF2, and RPBE has no dispersion, which can give a molecule a false barrier to landing. The model has only the film's own surface and buries free carbon only where a quantity says so, so it can miss the decomposition that ends a real window. It assumes that by-products never return, so that an uphill cycle can run, that a dose of Si or B limits itself, and that just one layer of a compound film can react in a cycle, and mixes freely. It also assumes that H and a co-reactant's own species don't crowd the precursor's, though in DFT's layers they do. Many windows rest on that, so a note gives rev-vdW-DF2's value with shared crowding where it differs. Each cycle has its own list of steps, whose choice can change a carbon-bearing precursor's growth hundreds of times, and decide whether there is any. A full layer can jam, since a step's products need their whole size in it, which can give a false lack of growth. Growth can be very sensitive to those sizes: making one residue 7% smaller cut one cycle's a hundredfold, and giving fragments that differ only in H their own sizes, in place of one, moved some onsets by over 200 K, in several functionals alike. Growth counts as the film's where it's near its composition, the precursor doesn't go on depositing with its residues, and no one foreign solid stays favoured, with over one atom a nm² of its foreign elements on the face, through all the doses (in unlimited growth, the precursor's) of the last cycle, or of most of the last ones where they swing. One usually is after some dose, so a real film may be impure. Growth doesn't count as self-limited where a longer dose of the precursor, or of a co-reactant with Al or Zn, was found to raise the deposit steeply, to several layers. All four functionals put every checked deposition from a halide, a carbonyl or RuO4 too far uphill, by about half of its enthalpy's mean size, so a lack of growth, or etching, may be false even where they agree. This model missed our pass mark against published processes (70% of each outcome right, and temperatures within 50 K, better than guessing their median and 75% in order). So did an earlier version, whose cases guided its changes. It ran at its own doses, on flat faces, and is fitted to no case, but wasn't built blind to any. Growth counted, self-limited or not, at any temperature that the paper tried, unless one foreign solid stayed favoured. The figures are rev-vdW-DF2's. Its new cases are too few for a pass. Of 6 processes that grew the metal, it grew it in 3, but all of those are just old cases with one more dose. In 6 that grew an oxide or a nitride, it grew no metal, but nothing else either. For 7 precursors, its temperatures of decomposition were a mean 219 K from the published ones (42% of the absolute temperature; +162 K with its sign), or 120 K (23%; +40 K) if their carbon can become graphite, against 85 K for guessing their median. Many of the published ones are only upper bounds, and one is disputed. On the old cases, which are no test of the changes, it grew the metal in 19 of the 24 that did (RPBE in 4, and rev-vdW-DF2 in 2 if every adsorbate crowds every other), and wrongly in 3 of the 11 that didn't. It was off by 78 K (16%; +58 K) in 18 lowest reported temperatures of growth, against 47 K for guessing, and by 267 K (50%; +255 K) in 8 of decomposition, or 126 K (24%; +37 K) with graphite, against 86 K. Temperatures outside 50 to 650 °C count as those ends, and without graphite 9 of the 15 precursors didn't decompose below 650 °C. Most of the processes that grew the metal burn the ligands of Ru, Rh or Ir, and none confirms the model's growth from a chloride, or of a silicide or an aluminide. The model also missed our pass mark on published processes for Co, Cu, Ni, Pt, W and four nitrides, with no silicide or aluminide among them. They were listed beforehand, but the model was then changed after runs on closely related cycles, and a few weren't calculated. In rev-vdW-DF2 it grew the metal in 13 of 15 that did (7 if every adsorbate crowds every other, and 4 in RPBE), though two of those were only a Cu precursor's own decomposition. The count stayed at 13 until more of nitrogen's steps were added, which made it 14, but that came after these results had been seen, so the gain is no test. It grew the metal in just 2 of 12 more that had been set aside as poorer tests. It grew a conducting nitride in 2 of 10 that did, and only from 450 °C. Of 28 that gave an oxide, another nitride or nothing, it wrongly grew the conductor in 11 (4 with that crowding), and nothing in 14. With O₂ or O₃ as the only co-reactant, all 12 processes of Co, Cu, Ni and W really gave oxides, but it gave the metal in 7. It was off by a mean 122 K (23% of the absolute temperature; +89 K with its sign) in 11 lowest reported temperatures of growth, most of all on the nitrides, against 79 K for guessing their median. In 11 temperatures of decomposition, many only bounds and none on Cu or Ni, it was off by 264 K (51%; +264 K), or 135 K (26%; +84 K) with graphite, against 66 K. Those figures count as 650 °C the 2 that didn't grow below that, and the 7 that didn't decompose (1 with graphite)."], "members": [{"member": "Ir(C2H4)2Cp", "note": "Any metal from the precursor by itself grows at this compound face's rates, though it would soon cover the face, so such growth may be false. The precursor's carbon has no sink in the model's main runs, so any that stays shuts the face, and limits the growth by assumption. A lack of deposition by the precursor alone, or a window's upper end, is therefore no sign that it's stable. In the other limit, if its carbon can also become graphite with no barrier, which may be too easy, the precursor alone first goes on depositing at 400 °C in rev-vdW-DF2. Only bare C atoms and chains become graphite, so any other fragments can jam the face, and delay that by over 100 K.", "rev-vdW-DF2": 0.0, "r²SCAN+rVV10": 0.0, "optB88-vdW": 0.0}, {"member": "Ir(CH2CHCH2)(CO)3", "note": "At 625 °C in RPBE the deposit's ratio of Si to Ir is over an eighth off 1, so some or all of it is another silicide or the metal, though it counts as IrSi. Any metal from the precursor by itself grows at this compound face's rates, though it would soon cover the face, so such growth may be false. The precursor's carbon has no sink in the model's main runs, so any that stays shuts the face, and limits the growth by assumption. A lack of deposition by the precursor alone, or a window's upper end, is therefore no sign that it's stable. In the other limit, if its carbon can also become graphite with no barrier, which may be too easy, the precursor alone first goes on depositing at 225 °C in rev-vdW-DF2. Only bare C atoms and chains become graphite, so any other fragments can jam the face, and delay that by over 100 K.", "rev-vdW-DF2": 0.0, "r²SCAN+rVV10": 0.0, "optB88-vdW": 0.0}, {"member": "Ir(CH2CHCH2)3", "note": "Any metal from the precursor by itself grows at this compound face's rates, though it would soon cover the face, so such growth may be false. The precursor's carbon has no sink in the model's main runs, so any that stays shuts the face, and limits the growth by assumption. A lack of deposition by the precursor alone, or a window's upper end, is therefore no sign that it's stable. In the other limit, if its carbon can also become graphite with no barrier, which may be too easy, the precursor alone first goes on depositing at 225 °C in rev-vdW-DF2. Only bare C atoms and chains become graphite, so any other fragments can jam the face, and delay that by over 100 K.", "rev-vdW-DF2": 0.0, "r²SCAN+rVV10": 0.0, "optB88-vdW": 0.0}, {"member": "Ir(EtCp)(cod)", "note": "Any metal from the precursor by itself grows at this compound face's rates, though it would soon cover the face, so such growth may be false. The precursor's carbon has no sink in the model's main runs, so any that stays shuts the face, and limits the growth by assumption. A lack of deposition by the precursor alone, or a window's upper end, is therefore no sign that it's stable. In the other limit, if its carbon can also become graphite with no barrier, which may be too easy, the precursor alone first goes on depositing at 500 °C in rev-vdW-DF2. Only bare C atoms and chains become graphite, so any other fragments can jam the face, and delay that by over 100 K. Growth counts as self-limited at 600 to 625 °C in optB88-vdW, though it's unlimited at a lower temperature. Only thresholds tell the two apart, so it may still rise in step with the dose.", "rev-vdW-DF2": 0.0, "r²SCAN+rVV10": 0.0, "optB88-vdW": 0.0}, {"member": "Ir(Me-amd)(CO)2", "note": "At 550 to 575 °C in RPBE the deposit's ratio of Si to Ir is over an eighth off 1, so some or all of it is another silicide or the metal, though it counts as IrSi. Any metal from the precursor by itself grows at this compound face's rates, though it would soon cover the face, so such growth may be false. As the precursor lands, a ligand already lets go of much of its hold on the metal, so its binding includes that, and its first barriers aren't those of the whole molecule. Whether a search finds such a form is partly chance, and can make similar precursors' binding differ by over 2 eV. The precursor's carbon has no sink in the model's main runs, so any that stays shuts the face, and limits the growth by assumption. A lack of deposition by the precursor alone, or a window's upper end, is therefore no sign that it's stable. In the other limit, if its carbon can also become graphite with no barrier, which may be too easy, the precursor alone first goes on depositing at 225 °C in rev-vdW-DF2. Only bare C atoms and chains become graphite, so any other fragments can jam the face, and delay that by over 100 K.", "rev-vdW-DF2": 0.0, "r²SCAN+rVV10": 0.0, "optB88-vdW": 0.0}, {"member": "Ir(acac)(CO)2", "note": "Any metal from the precursor by itself grows at this compound face's rates, though it would soon cover the face, so such growth may be false. As the precursor lands, a ligand already lets go of much of its hold on the metal, so its binding includes that, and its first barriers aren't those of the whole molecule. Whether a search finds such a form is partly chance, and can make similar precursors' binding differ by over 2 eV. The precursor's carbon has no sink in the model's main runs, so any that stays shuts the face, and limits the growth by assumption. A lack of deposition by the precursor alone, or a window's upper end, is therefore no sign that it's stable. In the other limit, if its carbon can also become graphite with no barrier, which may be too easy, the precursor alone first goes on depositing at 550 °C in rev-vdW-DF2. Only bare C atoms and chains become graphite, so any other fragments can jam the face, and delay that by over 100 K. In rev-vdW-DF2 at 350 to 400 °C a dose converts or removes nearly all of the main solid in the one layer within reach, so with a deeper reach it might go on. Near or below the simulated amounts of O*, DFT's layers rebuild the face or react, so their saturation is unsure, and a real face may go on reacting.", "rev-vdW-DF2": 0.0, "r²SCAN+rVV10": 0.0, "optB88-vdW": 0.0}, {"member": "Ir(acac)3", "note": "Any metal from the precursor by itself grows at this compound face's rates, though it would soon cover the face, so such growth may be false. The precursor's carbon has no sink in the model's main runs, so any that stays shuts the face, and limits the growth by assumption. A lack of deposition by the precursor alone, or a window's upper end, is therefore no sign that it's stable. In the other limit, if its carbon can also become graphite with no barrier, which may be too easy, the precursor alone first goes on depositing at 250 °C in rev-vdW-DF2. Only bare C atoms and chains become graphite, so any other fragments can jam the face, and delay that by over 100 K.", "rev-vdW-DF2": 0.0, "r²SCAN+rVV10": 0.0, "optB88-vdW": 0.0}, {"member": "IrCl(CO)3", "note": "Any metal from the precursor by itself grows at this compound face's rates, though it would soon cover the face, so such growth may be false. At 250 °C in optB88-vdW the deposit rises in step with the precursor's dose, though the precursor alone deposits almost nothing. That run has only the shared steps, and may crowd the precursor's own O, N or Si differently, so either result may be false. The precursor's carbon has no sink in the model's main runs, so any that stays shuts the face, and limits the growth by assumption. A lack of deposition by the precursor alone, or a window's upper end, is therefore no sign that it's stable. In the other limit, if its carbon can also become graphite with no barrier, which may be too easy, the precursor alone first goes on depositing at 325 °C in rev-vdW-DF2. Only bare C atoms and chains become graphite, so any other fragments can jam the face, and delay that by over 100 K. Growth counts as self-limited at 325 °C in rev-vdW-DF2, but may not be saturated, since at up to 100 K less the deposit rises steeply with a longer dose. At 200 to 225 °C in RPBE the cycles don't settle, but swing, and their mean is given. Such swings need the model's uniform layer, and may not be real. In rev-vdW-DF2 at 325 to 400 °C a dose converts or removes nearly all of the main solid in the one layer within reach, so with a deeper reach it might go on.", "rev-vdW-DF2": 0.0, "r²SCAN+rVV10": 0.0, "optB88-vdW": 0.0}, {"member": "IrCl3", "note": "With shared crowding, 0 K. Any metal from the precursor by itself grows at this compound face's rates, though it would soon cover the face, so such growth may be false. In rev-vdW-DF2, if it is as volatile as IrI3, IrCl3's dose is over 10,000 times its vapour pressure at 50 to 600 °C, so it would probably just condense there. The model doesn't let it, so any growth there may be false. In rev-vdW-DF2 at 150 to 300 °C a dose converts or removes nearly all of the main solid in the one layer within reach, so with a deeper reach it might go on. Near or below the simulated amounts of Cl*, DFT's layers rebuild the face or react, so their saturation is unsure, and a real face may go on reacting.", "optB88-vdW": 0.0}, {"member": "IrCp(CO)2", "note": "Any metal from the precursor by itself grows at this compound face's rates, though it would soon cover the face, so such growth may be false. As the precursor lands, a ligand already lets go of much of its hold on the metal, so its binding includes that, and its first barriers aren't those of the whole molecule. Whether a search finds such a form is partly chance, and can make similar precursors' binding differ by over 2 eV. The precursor's carbon has no sink in the model's main runs, so any that stays shuts the face, and limits the growth by assumption. A lack of deposition by the precursor alone, or a window's upper end, is therefore no sign that it's stable. In the other limit, if its carbon can also become graphite with no barrier, which may be too easy, the precursor alone first goes on depositing at 350 °C in rev-vdW-DF2. Only bare C atoms and chains become graphite, so any other fragments can jam the face, and delay that by over 100 K.", "rev-vdW-DF2": 0.0, "r²SCAN+rVV10": 0.0, "optB88-vdW": 0.0}, {"member": "IrF6", "note": "With shared crowding, 0 K. At 250 °C in RPBE the deposit's ratio of Si to Ir is over an eighth off 1, so some or all of it is another silicide or the metal, though it counts as IrSi. IrF4 leaves as fast as its vapour pressure in the model allows at 50 to 75 °C in r²SCAN+rVV10; 50 to 75 °C in optB88-vdW. That rate is an upper bound, and the pressure can be several powers of ten off, so any etching, onset or end of growth there is unsure. In rev-vdW-DF2 at 50 to 400 °C a dose converts or removes nearly all of the main solid in the one layer within reach, so with a deeper reach it might go on. Near or below the simulated amounts of F*, DFT's layers rebuild the face or react, so their saturation is unsure, and a real face may go on reacting.", "rev-vdW-DF2": 25.0, "r²SCAN+rVV10": 0.0, "optB88-vdW": 0.0}, {"member": "IrH(PF3)4", "note": "Any metal from the precursor by itself grows at this compound face's rates, though it would soon cover the face, so such growth may be false. Near or below the simulated amounts of P*, DFT's layers rebuild the face or react, so their saturation is unsure, and a real face may go on reacting.", "rev-vdW-DF2": 0.0, "r²SCAN+rVV10": 0.0, "optB88-vdW": 0.0}]}]}